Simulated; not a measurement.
{"material": "P3₁21 BaZnO₂(10-10) on P4₂/mnm MgH₂(100)", "family": "junctions of semiconductors and insulators", "design": {"substrate": "MgH2", "film": "BaZnO2", "fit": 1}, "method": "One abrupt interface between two stoichiometric slabs in vacuum, at 0 K, with the film strained to the substrate. Indices are on the axes of each space group's standard setting. Each crystal was relaxed beforehand in r²SCAN+rVV10 in VASP. The learned potential PET-MAD ranked its faces and endings, and with D3 chose the arrangement, and but for magnetic metals and some other magnets set the film's thinning and inner displacements and each slab's far face, which DFT holds as they are. r²SCAN+rVV10 in our DFT code (PAW, 480 eV, dipole correction) relaxed up to 6 Å on each side of the interface, and the same atoms of each slab alone, for up to three pairs of endings. The values are those of the pair with the highest work of separation less the cost of its two cuts, which is the potential's less what the bare slabs gain in DFT. Band edges are those of the unstrained bulk crystals in HSE06, plus any spin–orbit shift from r²SCAN in VASP, lined up by the atoms' potentials in each slab's middle, and followed to the interface along any field there.", "check_against_measurements": {"summary": "The valence offsets were compared with published measurements on 103 pairs, whatever face was measured, and the conduction offsets on 40, many of them derived from measured gaps. They were 0.91 and 0.93 eV off (root mean square). Half of the valence offsets were within 0.38 eV, but 19 missed by over 1 eV, and the worst by 3.9 eV. Sorted afterwards, those with a face that is said to be made neutral by a partly filled plane, or with a warning of a field, did no better than predicting no change, and those with a gap of over 6 eV were about 1.2 eV off. The work and the dipole are unchecked. About a fifth of the library was added after this comparison: most of its magnets, ordered alloys and semimetals, every crystal of over 24 atoms, and those with Pr, Nd or a noble gas.", "properties": {"valence offset": {"bar": "missed, with a mean error in a change of 0.92 eV, against a bar of 0.35 and 1.76 for predicting no change", "least_change_taken_as_resolved": "0.95 eV"}, "conduction offset": {"bar": "missed, with a mean error in a change of 0.70 eV, against a bar of 0.35 and 1.42 for predicting no change", "least_change_taken_as_resolved": "0.95 eV"}}}, "warnings": ["Nothing tests whether the two crystals would react, or whether this interface could be grown. Other faces, endings or oxygen contents can give very different values."], "caution": "Some of these results are doubtful; see the notes after them.", "substrate": {"formula": "MgH2", "space_group": "P4_2/mnm", "lattice_lengths_A": [4.468, 4.468, 2.988], "face": "(100)", "cells_in_the_ending": 1, "outer_planes_before_relaxing": "H, Mg at 0.9 Å, H at 1.7 Å, H at 2.2 Å", "hse06_gap_eV": 4.88, "r2scan_rvv10_gap_without_spin_orbit_coupling_eV": 4.37, "spin_orbit_coupling_included": false, "bare_ionisation_energy_eV": 7.31, "bare_electron_affinity_eV": 2.43}, "film": {"formula": "BaZnO2", "space_group": "P3_121", "lattice_lengths_A": [5.863, 5.863, 6.701], "face": "(10-10)", "cells_in_the_ending": 1, "outer_planes_before_relaxing": "ZnO, ZnO at 0.8 Å, BaO at 1.3 Å, O at 2.3 Å", "note": "The lattice lengths are the unstrained crystal's, and the bare levels the strained film's.", "hse06_gap_eV": 3.98, "r2scan_rvv10_gap_without_spin_orbit_coupling_eV": 2.82, "spin_orbit_coupling_included": true, "bare_ionisation_energy_eV": 6.13, "bare_electron_affinity_eV": 2.15}, "fit": "2 cells of BaZnO₂(10-10) on 6 of MgH₂(100), with [1-210] along [001], in 80.1 Å² and 258 atoms; the film is strained by +1.9% and +0.0% in the plane and −1.0% along its normal", "values": {"valence_offset_eV": 0.47, "conduction_offset_eV": -0.43, "work_of_separation_J_per_m2": 1.29, "shortest_distance_across_A": 1.66, "interface_dipole_eV": -0.72, "alignment": "straddling (type I), with the lower conduction edge in BaZnO₂ and the higher valence edge in BaZnO₂"}, "standard_errors": {"work_of_separation_J_per_m2": 0.01, "valence_offset_eV": 0.19, "conduction_offset_eV": 0.19, "interface_dipole_eV": 0.58, "shortest_distance_across_A": 0.02}, "definitions": {"valence_offset_eV": "The film's valence edge less the substrate's.", "conduction_offset_eV": "The film's conduction edge less the substrate's.", "work_of_separation_J_per_m2": "The energy to part the interface into two relaxed slabs, with the film still strained.", "shortest_distance_across_A": "The shortest distance between an atom of the substrate and one of the film.", "interface_dipole_eV": "How far joining raises the film's levels against the substrate's, from where a common vacuum level puts them.", "standard_errors": "Rough allowances for tied endings, a field in a slab, charge in r²SCAN's bands or a semimetal's gap on the k-mesh. They aren't statistical, and leave out the method's own error."}, "search": ["the learned potential PET-MAD, with D3's dispersion, relaxed 48 placings of 3 pairs of endings, and has a work of separation of 1.37 J/m² for this one", "MgH₂ ends, before relaxing and in one cell of its face, in H, Mg at 0.9 Å, H at 1.7 Å, H at 2.2 Å", "BaZnO₂ ends, before relaxing and in one cell of its face, in ZnO, ZnO at 0.8 Å, BaO at 1.3 Å, O at 2.3 Å", "BaZnO₂ is chiral, and the search may have laid it in either hand"], "other_endings": ["in the same DFT with BaZnO₂ ending in O, BaZn at 0.6 Å, O at 1.3 Å, BaO at 2.3 Å, which ranks 0.04 J/m² behind: valence offset +0.08 eV, conduction offset −0.82 eV, dipole −1.88 eV and work of separation 1.27 J/m² (its joined cell's furthest atom, of H, moved 3.00 Å; less sure, for a rearranged joined cell)", "in the same DFT with BaZnO₂ ending in BaO, O at 1.1 Å, BaZn at 1.8 Å, O at 2.4 Å, which ranks 0.29 J/m² behind: valence offset +0.65 eV, conduction offset −0.25 eV, dipole −2.53 eV and work of separation 1.00 J/m² (its joined cell's furthest atom, of Mg, moved 2.10 Å; less sure, for a rearranged joined cell)", "another pair of endings ties with the first, in this ranking or in the potential's alone, so its values could have come first"], "bonding": "shortest distance across 1.66 Å (Zn–H, the film's atom first); contacts within 1.17 times their covalent radii and 0.7 Å of both atoms' shortest: Zn–H 3.7 per nm² at 1.66–1.77 Å, O–Mg 5.0 per nm² at 1.95–2.02 Å, Ba–H 1.2 per nm² at 2.49 Å", "structure": {"cell_A": [[5.975, 0.0, 0.0], [0.0, 13.403, 0.0], [0.0, 0.0, 53.76]], "symbols": "H Mg H H Mg H H Mg H H Mg H H Mg H H Mg H H Mg H H Mg H H Mg H H Mg H H Mg H H Mg H H Mg H H Mg H H Mg H H Mg H H Mg H H Mg H H Mg H H Mg H H Mg H H Mg H H Mg H H Mg H H Mg H H Mg H H Mg H H Mg H H Mg H H Mg H H Mg H H Mg H H Mg H H Mg H H Mg H H Mg H H Mg H H Mg H H Mg H H Mg H H Mg H H Mg H H Mg H H Mg H H Mg H H Mg H H Mg H H Mg H H Mg H H Mg H H Mg H H Mg H H Mg H H Mg H Ba O O Ba Zn O O Ba Zn O O Zn Ba O O Ba Zn O O Ba Zn O O Zn Ba O O Ba Zn O O Ba Zn O O Zn Ba O O Ba Zn O O Ba Zn O O Zn Ba O O Ba Zn O O Ba Zn O O Zn Ba O O Ba Zn O O Ba Zn O O Zn Ba O O Ba Zn O O Ba Zn O O Zn Ba O O Ba Zn O O Ba Zn O O Zn", "substrate_atoms": 162, "positions_from_the_learned_potential_A": [[1.49, 0.66, 6.84], [5.97, 0.1, 7.8], [1.49, 3.49, 8.64], [0.0, 1.29, 9.27], [1.5, 2.23, 10.08], [0.0, 3.11, 10.95], [1.49, 0.88, 11.45], [0.0, 0.0, 12.3], [1.49, 3.6, 13.17], [0.0, 1.36, 13.66], [1.49, 2.23, 14.53], [0.0, 3.11, 15.4], [1.49, 0.87, 15.89], [0.0, 0.0, 16.77], [1.49, 3.6, 17.64], [0.0, 1.36, 18.13], [1.49, 2.23, 19.0], [0.0, 3.11, 19.87], [1.49, 0.87, 20.36], [5.96, 13.36, 21.25], [1.5, 3.58, 22.08], [0.02, 1.3, 22.61], [1.51, 2.21, 23.42], [5.97, 3.08, 24.3], [1.51, 1.04, 24.93], [0.01, 0.31, 25.94], [1.64, 3.96, 26.27], [1.49, 5.13, 6.84], [5.97, 4.57, 7.8], [1.49, 7.96, 8.64], [0.0, 5.76, 9.27], [1.5, 6.7, 10.08], [0.0, 7.57, 10.95], [1.49, 5.34, 11.45], [0.0, 4.47, 12.3], [1.49, 8.06, 13.17], [0.0, 5.83, 13.66], [1.49, 6.7, 14.53], [0.0, 7.57, 15.4], [1.49, 5.34, 15.89], [0.0, 4.47, 16.77], [1.49, 8.06, 17.64], [0.0, 5.83, 18.13], [1.49, 6.7, 19.0], [0.0, 7.57, 19.87], [1.49, 5.34, 20.36], [0.0, 4.45, 21.18], [1.51, 8.12, 22.03], [0.02, 5.93, 22.34], [1.49, 6.73, 23.24], [5.96, 7.59, 24.1], [1.54, 5.2, 24.3], [0.07, 4.67, 25.31], [1.31, 6.83, 26.1], [1.49, 9.59, 6.84], [5.97, 9.04, 7.8], [1.49, 12.42, 8.64], [0.0, 10.23, 9.27], [1.5, 11.17, 10.08], [0.0, 12.04, 10.95], [1.49, 9.81, 11.45], [0.0, 8.94, 12.3], [1.49, 12.53, 13.17], [0.0, 10.3, 13.66], [1.49, 11.17, 14.53], [0.0, 12.04, 15.4], [1.49, 9.81, 15.89], [0.0, 8.94, 16.77], [1.49, 12.53, 17.64], [0.0, 10.3, 18.13], [1.49, 11.17, 19.0], [0.0, 12.04, 19.87], [1.49, 9.81, 20.36], [0.01, 8.99, 21.23], [1.49, 12.5, 22.14], [0.02, 10.21, 22.81], [1.47, 11.31, 23.62], [5.92, 12.01, 24.53], [1.55, 9.59, 25.79], [5.86, 8.19, 25.89], [1.38, 12.56, 26.59], [4.48, 0.66, 6.84], [2.99, 0.1, 7.8], [4.48, 3.49, 8.64], [2.99, 1.29, 9.27], [4.48, 2.23, 10.08], [2.99, 3.11, 10.95], [4.48, 0.88, 11.45], [2.99, 0.0, 12.3], [4.48, 3.6, 13.17], [2.99, 1.36, 13.66], [4.48, 2.23, 14.53], [2.99, 3.11, 15.4], [4.48, 0.87, 15.89], [2.99, 0.0, 16.77], [4.48, 3.6, 17.64], [2.99, 1.36, 18.13], [4.48, 2.23, 19.0], [2.99, 3.11, 19.87], [4.48, 0.87, 20.36], [3.0, 13.37, 21.25], [4.49, 3.56, 22.09], [2.99, 1.31, 22.58], [4.5, 2.14, 23.45], [3.04, 3.06, 24.24], [4.42, 0.9, 24.94], [2.87, 0.2, 26.06], [4.54, 4.29, 26.32], [4.48, 5.13, 6.84], [2.99, 4.57, 7.8], [4.48, 7.96, 8.64], [2.99, 5.76, 9.27], [4.48, 6.7, 10.08], [2.99, 7.57, 10.95], [4.48, 5.34, 11.45], [2.99, 4.47, 12.3], [4.48, 8.06, 13.17], [2.99, 5.83, 13.66], [4.48, 6.7, 14.53], [2.99, 7.57, 15.4], [4.48, 5.34, 15.89], [2.99, 4.47, 16.77], [4.48, 8.06, 17.64], [2.99, 5.83, 18.13], [4.48, 6.7, 19.0], [2.99, 7.57, 19.87], [4.48, 5.34, 20.36], [2.99, 4.44, 21.18], [4.46, 8.17, 22.02], [2.99, 5.89, 22.38], [4.49, 6.76, 23.17], [2.99, 7.44, 24.22], [4.6, 5.34, 24.3], [3.11, 4.64, 25.16], [4.45, 6.82, 26.4], [4.48, 9.59, 6.84], [2.99, 9.04, 7.8], [4.48, 12.42, 8.64], [2.99, 10.23, 9.27], [4.48, 11.17, 10.08], [2.99, 12.04, 10.95], [4.48, 9.81, 11.45], [2.99, 8.94, 12.3], [4.48, 12.53, 13.17], [2.99, 10.3, 13.66], [4.48, 11.17, 14.53], [2.99, 12.04, 15.4], [4.48, 9.81, 15.89], [2.99, 8.94, 16.77], [4.48, 12.53, 17.64], [2.99, 10.3, 18.13], [4.48, 11.17, 19.0], [2.99, 12.04, 19.87], [4.48, 9.81, 20.36], [2.98, 9.0, 21.21], [4.47, 12.44, 22.18], [2.93, 10.22, 22.79], [4.45, 11.06, 23.75], [2.98, 11.99, 24.57], [4.38, 9.42, 25.33], [2.89, 8.0, 26.05], [4.47, 12.74, 26.88], [1.16, 5.6, 46.92], [4.83, 12.73, 46.42], [2.35, 10.31, 45.97], [3.99, 8.24, 45.32], [3.73, 11.59, 45.38], [2.28, 6.34, 44.76], [4.54, 10.76, 43.82], [1.24, 10.47, 43.58], [1.41, 7.13, 43.25], [5.67, 7.99, 43.2], [2.7, 8.5, 42.48], [4.43, 9.37, 42.4], [4.2, 6.03, 42.05], [1.56, 12.45, 41.79], [5.35, 10.21, 40.94], [1.1, 8.25, 40.31], [0.7, 11.6, 40.31], [5.35, 6.29, 39.68], [1.57, 10.76, 38.82], [4.2, 10.48, 38.57], [4.42, 7.13, 38.22], [2.69, 7.97, 38.17], [5.67, 8.53, 37.42], [1.43, 9.37, 37.37], [1.21, 6.02, 37.02], [4.56, 12.44, 36.77], [2.36, 10.21, 35.91], [4.09, 8.25, 35.28], [3.68, 11.6, 35.28], [2.36, 6.29, 34.66], [4.56, 10.76, 33.79], [1.21, 10.48, 33.55], [1.44, 7.13, 33.19], [5.67, 7.97, 33.14], [2.71, 8.52, 32.41], [4.44, 9.36, 32.33], [4.22, 6.03, 32.0], [1.54, 12.47, 31.77], [5.39, 10.18, 30.88], [1.22, 8.2, 30.13], [0.67, 11.62, 30.3], [5.22, 6.15, 29.53], [1.78, 10.82, 29.02], [4.28, 10.67, 28.56], [4.54, 7.31, 28.21], [2.92, 8.38, 28.0], [5.85, 8.74, 27.78], [1.45, 9.85, 27.46], [1.16, 12.3, 46.92], [4.83, 6.03, 46.42], [2.35, 3.6, 45.97], [3.99, 1.54, 45.32], [3.73, 4.89, 45.38], [2.28, 13.04, 44.76], [4.54, 4.06, 43.82], [1.24, 3.77, 43.58], [1.41, 0.42, 43.25], [5.67, 1.29, 43.2], [2.7, 1.8, 42.48], [4.43, 2.67, 42.4], [4.2, 12.73, 42.05], [1.56, 5.75, 41.79], [5.35, 3.51, 40.94], [1.1, 1.55, 40.31], [0.7, 4.9, 40.31], [5.35, 12.99, 39.68], [1.57, 4.06, 38.82], [4.2, 3.78, 38.57], [4.42, 0.43, 38.22], [2.69, 1.27, 38.17], [5.67, 1.83, 37.42], [1.43, 2.67, 37.37], [1.21, 12.72, 37.02], [4.56, 5.74, 36.77], [2.36, 3.51, 35.91], [4.09, 1.55, 35.28], [3.68, 4.9, 35.28], [2.36, 12.99, 34.66], [4.56, 4.06, 33.79], [1.21, 3.78, 33.55], [1.44, 0.43, 33.19], [5.67, 1.27, 33.14], [2.71, 1.82, 32.4], [4.44, 2.65, 32.35], [4.18, 12.72, 32.07], [1.54, 5.79, 31.7], [5.45, 3.45, 30.94], [1.21, 1.42, 30.18], [0.74, 4.87, 30.23], [5.21, 13.01, 29.73], [1.75, 3.8, 29.04], [4.25, 3.72, 28.7], [4.55, 0.52, 28.22], [2.91, 1.41, 27.71], [5.88, 1.7, 27.42], [1.5, 2.75, 27.4]], "relaxed_positions_A": [[1.49, 0.66, 6.84], [5.97, 0.1, 7.8], [1.49, 3.49, 8.64], [0.0, 1.29, 9.27], [1.5, 2.23, 10.08], [0.0, 3.11, 10.95], [1.49, 0.88, 11.45], [0.0, 0.0, 12.3], [1.49, 3.6, 13.17], [0.0, 1.36, 13.66], [1.49, 2.23, 14.53], [0.0, 3.11, 15.4], [1.49, 0.87, 15.89], [0.0, 0.0, 16.77], [1.49, 3.6, 17.64], [0.0, 1.36, 18.13], [1.49, 2.23, 19.0], [0.0, 3.11, 19.87], [1.49, 0.87, 20.36], [5.96, 13.37, 21.27], [1.51, 3.58, 22.08], [0.03, 1.31, 22.62], [1.52, 2.23, 23.46], [6.01, 3.13, 24.32], [1.53, 1.04, 24.94], [0.03, 0.33, 25.99], [1.71, 3.96, 26.34], [1.49, 5.13, 6.84], [5.97, 4.57, 7.8], [1.49, 7.96, 8.64], [0.0, 5.76, 9.27], [1.5, 6.7, 10.08], [0.0, 7.57, 10.95], [1.49, 5.34, 11.45], [0.0, 4.47, 12.3], [1.49, 8.06, 13.17], [0.0, 5.83, 13.66], [1.49, 6.7, 14.53], [0.0, 7.57, 15.4], [1.49, 5.34, 15.89], [0.0, 4.47, 16.77], [1.49, 8.06, 17.64], [0.0, 5.83, 18.13], [1.49, 6.7, 19.0], [0.0, 7.57, 19.87], [1.49, 5.34, 20.36], [0.0, 4.44, 21.2], [1.51, 8.11, 22.03], [0.02, 5.93, 22.37], [1.5, 6.72, 23.25], [5.97, 7.59, 24.13], [1.63, 5.19, 24.33], [0.15, 4.75, 25.4], [1.16, 6.75, 26.14], [1.49, 9.59, 6.84], [5.97, 9.04, 7.8], [1.49, 12.42, 8.64], [0.0, 10.23, 9.27], [1.5, 11.17, 10.08], [0.0, 12.04, 10.95], [1.49, 9.81, 11.45], [0.0, 8.94, 12.3], [1.49, 12.53, 13.17], [0.0, 10.3, 13.66], [1.49, 11.17, 14.53], [0.0, 12.04, 15.4], [1.49, 9.81, 15.89], [0.0, 8.94, 16.77], [1.49, 12.53, 17.64], [0.0, 10.3, 18.13], [1.49, 11.17, 19.0], [0.0, 12.04, 19.87], [1.49, 9.81, 20.36], [0.01, 8.99, 21.25], [1.49, 12.51, 22.15], [0.03, 10.21, 22.82], [1.47, 11.34, 23.65], [5.92, 12.02, 24.57], [1.51, 9.55, 25.85], [5.78, 8.2, 25.92], [1.39, 12.56, 26.61], [4.48, 0.66, 6.84], [2.99, 0.1, 7.8], [4.48, 3.49, 8.64], [2.99, 1.29, 9.27], [4.48, 2.23, 10.08], [2.99, 3.11, 10.95], [4.48, 0.88, 11.45], [2.99, 0.0, 12.3], [4.48, 3.6, 13.17], [2.99, 1.36, 13.66], [4.48, 2.23, 14.53], [2.99, 3.11, 15.4], [4.48, 0.87, 15.89], [2.99, 0.0, 16.77], [4.48, 3.6, 17.64], [2.99, 1.36, 18.13], [4.48, 2.23, 19.0], [2.99, 3.11, 19.87], [4.48, 0.87, 20.36], [3.0, 13.37, 21.27], [4.5, 3.55, 22.09], [3.0, 1.33, 22.61], [4.52, 2.14, 23.49], [3.07, 3.06, 24.26], [4.43, 0.89, 24.96], [2.88, 0.23, 26.13], [4.62, 4.25, 26.36], [4.48, 5.13, 6.84], [2.99, 4.57, 7.8], [4.48, 7.96, 8.64], [2.99, 5.76, 9.27], [4.48, 6.7, 10.08], [2.99, 7.57, 10.95], [4.48, 5.34, 11.45], [2.99, 4.47, 12.3], [4.48, 8.06, 13.17], [2.99, 5.83, 13.66], [4.48, 6.7, 14.53], [2.99, 7.57, 15.4], [4.48, 5.34, 15.89], [2.99, 4.47, 16.77], [4.48, 8.06, 17.64], [2.99, 5.83, 18.13], [4.48, 6.7, 19.0], [2.99, 7.57, 19.87], [4.48, 5.34, 20.36], [3.0, 4.44, 21.2], [4.47, 8.17, 22.06], [3.01, 5.92, 22.38], [4.49, 6.76, 23.21], [2.95, 7.43, 24.29], [4.64, 5.34, 24.34], [3.19, 4.59, 25.23], [4.36, 6.78, 26.47], [4.48, 9.59, 6.84], [2.99, 9.04, 7.8], [4.48, 12.42, 8.64], [2.99, 10.23, 9.27], [4.48, 11.17, 10.08], [2.99, 12.04, 10.95], [4.48, 9.81, 11.45], [2.99, 8.94, 12.3], [4.48, 12.53, 13.17], [2.99, 10.3, 13.66], [4.48, 11.17, 14.53], [2.99, 12.04, 15.4], [4.48, 9.81, 15.89], [2.99, 8.94, 16.77], [4.48, 12.53, 17.64], [2.99, 10.3, 18.13], [4.48, 11.17, 19.0], [2.99, 12.04, 19.87], [4.48, 9.81, 20.36], [2.98, 9.01, 21.23], [4.48, 12.45, 22.2], [2.93, 10.23, 22.81], [4.45, 11.02, 23.82], [2.98, 12.0, 24.61], [4.36, 9.43, 25.29], [2.8, 7.93, 26.13], [4.48, 12.74, 26.93], [1.14, 5.58, 46.98], [4.82, 12.71, 46.48], [2.33, 10.29, 46.03], [3.97, 8.22, 45.38], [3.72, 11.57, 45.44], [2.26, 6.32, 44.82], [4.53, 10.75, 43.88], [1.22, 10.46, 43.64], [1.39, 7.11, 43.31], [5.65, 7.97, 43.25], [2.69, 8.49, 42.54], [4.41, 9.36, 42.46], [4.18, 6.01, 42.11], [1.55, 12.43, 41.85], [5.33, 10.19, 40.99], [1.09, 8.23, 40.37], [0.68, 11.58, 40.37], [5.33, 6.28, 39.74], [1.55, 10.74, 38.88], [4.18, 10.46, 38.63], [4.41, 7.12, 38.28], [2.67, 7.95, 38.23], [5.66, 8.51, 37.47], [1.42, 9.35, 37.43], [1.2, 6.0, 37.08], [4.54, 12.42, 36.83], [2.34, 10.19, 35.96], [4.07, 8.23, 35.34], [3.67, 11.58, 35.34], [2.35, 6.28, 34.71], [4.54, 10.74, 33.85], [1.2, 10.46, 33.6], [1.42, 7.12, 33.25], [5.66, 7.95, 33.2], [2.69, 8.51, 32.44], [4.42, 9.34, 32.39], [4.2, 6.01, 32.07], [1.53, 12.44, 31.82], [5.37, 10.16, 30.94], [1.16, 8.19, 30.21], [0.64, 11.62, 30.35], [5.2, 6.14, 29.6], [1.73, 10.78, 29.06], [4.22, 10.65, 28.65], [4.5, 7.28, 28.26], [2.86, 8.33, 28.04], [5.76, 8.73, 27.8], [1.4, 9.79, 27.53], [1.14, 12.28, 46.98], [4.82, 6.01, 46.48], [2.33, 3.59, 46.03], [3.97, 1.52, 45.38], [3.72, 4.87, 45.44], [2.26, 13.02, 44.82], [4.53, 4.05, 43.88], [1.22, 3.76, 43.64], [1.39, 0.41, 43.31], [5.65, 1.27, 43.25], [2.69, 1.78, 42.54], [4.41, 2.66, 42.46], [4.18, 12.71, 42.11], [1.55, 5.73, 41.85], [5.33, 3.49, 40.99], [1.09, 1.53, 40.37], [0.68, 4.88, 40.37], [5.33, 12.98, 39.74], [1.55, 4.04, 38.88], [4.18, 3.76, 38.63], [4.41, 0.41, 38.28], [2.67, 1.25, 38.23], [5.66, 1.81, 37.47], [1.42, 2.65, 37.43], [1.2, 12.7, 37.08], [4.54, 5.72, 36.83], [2.34, 3.49, 35.96], [4.07, 1.53, 35.34], [3.67, 4.88, 35.34], [2.35, 12.98, 34.71], [4.54, 4.04, 33.85], [1.2, 3.76, 33.6], [1.42, 0.41, 33.25], [5.66, 1.25, 33.2], [2.69, 1.81, 32.45], [4.42, 2.63, 32.4], [4.17, 12.71, 32.14], [1.52, 5.77, 31.77], [5.43, 3.43, 30.99], [1.19, 1.42, 30.26], [0.72, 4.86, 30.29], [5.19, 13.0, 29.8], [1.73, 3.78, 29.11], [4.25, 3.69, 28.75], [4.57, 0.5, 28.27], [2.92, 1.41, 27.76], [5.88, 1.7, 27.46], [1.49, 2.75, 27.47]], "largest_force_eV_per_A": 0.054}, "notes_on_the_results": {"warnings": ["The joined cell has rearranged, moving an atom of H in MgH₂ by 1.4 Å, and another search could end elsewhere."]}, "run_times": ["structure search with the learned potential PET-MAD and D3 (258 atoms): 445 s on 16 vCPUs (Intel Xeon).", "r²SCAN+rVV10 potentials and edges of a bulk crystal in our DFT code, 2 runs (6 to 12 atoms): 4 to 10 s each on 16 vCPUs (AMD EPYC, Intel Xeon).", "HSE06 band edges of a bulk crystal in our DFT code, 2 runs (6 to 12 atoms): 4 to 13 s each on 16 vCPUs (AMD EPYC).", "r²SCAN+rVV10 relaxation of a slab in our DFT code, 7 runs (96 to 258 atoms): 41 to 1,293 s each on 16 vCPUs (AMD EPYC, Intel Xeon).", "r²SCAN+rVV10 single point of a slab in our DFT code, 7 runs (96 to 258 atoms): 36 to 303 s each on 16 vCPUs (AMD EPYC, Intel Xeon)."]}